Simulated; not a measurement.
{"formula": "SrPd4P6", "space_group": "C2/c", "property": "Bader charges", "method": {"name": "r²SCAN, with Bader's analysis of the density", "program": "our DFT code", "known_error": "In our tests on over 100 crystals, our DFT code's and VASP's mean charges of an element differed by 0.01 e in the median, and by about 0.3 e at most, in perchlorates, where our DFT code's match a calculation with all the electrons."}, "notes": ["Sites are numbered by element in the order of the structure's list, and are given only where an element's atoms differ by 0.05 e or more.", "A Bader charge is not an oxidation state: in a salt it's usually smaller, and in an alloy it also counts how the atoms share the space.", "Our own script averages the atoms' charges, and gives any maximum of the density on a bond between two like atoms of a non-metal or metalloid to those atoms."], "caution": "The crystal's structure or ground state is in some doubt; see the notes after the results.", "structure": {"cell": {"a": 8.32, "b": 8.039, "c": 11.446, "beta": 90.55}, "sites": [["Sr", "4e", 0, 0.1268, 0.25], ["Pd", "4a", 0, 0, 0], ["Pd", "4b", 0, 0.5, 0], ["Pd", "8f", 0.2047, 0.1988, 0.7504], ["P", "8f", 0.1099, 0.475, 0.6954], ["P", "8f", 0.137, 0.2456, 0.9513], ["P", "8f", 0.2497, 0.1345, 0.5517]], "relaxed_in": "r²SCAN", "starting_structure": "a guess, made by putting other elements into another crystal's structure, and relaxing or resizing it with learned potentials"}, "values": {"mean_charges_e": {"Sr": 1.45, "Pd": -0.16, "P": -0.13}, "charges_of_unlike_sites_e": {"Pd1": -0.24, "Pd2": 0.01, "Pd3": -0.21, "P1": -0.17, "P2": -0.12, "P3": -0.11}, "mean_basin_volumes_Å3": {"Sr": 17.4, "Pd": 18.0, "P": 17.0}}, "ground_state": {"method": "r²SCAN", "program": "our DFT code", "energy_above_hull_meV_per_atom": 18, "magnetic_order": "none"}, "notes_on_the_results": {"notes": ["The remaining notes are on the crystal's structure and ground state.", "In r²SCAN, a gap as narrow as this crystal's is often half the real one, or less."]}, "run_times": {"this_property": ["Our DFT code, r²SCAN single point with Bader charges (22 atoms, 100 k-points): 18 s on 16 vCPUs (AMD EPYC)."]}}